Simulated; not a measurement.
{"series": "On β-ZrF₄(-111), one Zr atom takes one PMe₃ after another", "what_changes": "their number", "about": "These values are gathered from the members' own records, and the series may have further members that aren't given here. A pair of members is compared in the methods that have both. The methods disagree on it if two put it in opposite orders, each by more than any stated margin, and it's otherwise too close to tell if one is within that margin. Signs are counted likewise. A percentage is null where the mean size is within the margin. Agreement between methods doesn't show that they're right.", "quantities": [{"quantity": "the energy to take up the last ligand, in eV", "methods_and_checks": ["A model of a step in thermal atomic layer etching. Materials and reagents are varied systematically, so this pair needn't be a known or workable etch. Each value is the energy of its equation's right side less the left, so a large positive one is a very unfavourable step. What isn't in square brackets is a gas. Each gas is the one written molecule, though some would condense or form dimers, as those of Al and Ga do strongly. Plane-wave PAW DFT, with no zero-point terms. Learned potentials proposed the structures, r²SCAN+rVV10 converged them, and any other method is a single point on those. RPBE has no dispersion term, so can put a state that dispersion binds, as it does a large adsorbed molecule, far too high. This sort of step hasn't been checked against measurements on surfaces. With two or more ligands on the atom, one search alone can miss a far lower form. "], "members": [{"member": "1", "note": "[surface] + PMe₃ → [Zr with 1 PMe₃]. PMe₃ is trimethylphosphine.", "r²SCAN+rVV10": -1.25, "HSE06-D3(BJ)": -1.26, "rev-vdW-DF2": -1.03, "RPBE": -0.23, "ωB97M-V": -1.15}, {"member": "2", "note": "[Zr with 1 PMe₃] + PMe₃ → [Zr with 2 PMe₃]. PMe₃ is trimethylphosphine. By a learned potential, the surface with 2 PMe₃ on its Zr atom is metastable by about 0.6 eV.", "r²SCAN+rVV10": -0.68, "HSE06-D3(BJ)": -0.67, "rev-vdW-DF2": -0.46, "RPBE": 0.77, "ωB97M-V": -0.67}], "agreement": {"margin": 0.03, "all methods but RPBE": {"on_each_member's_sign": {"agree": 2, "disagree": 0}, "on_each_pair's_order": {"agree": 1, "disagree": 0}}, "all methods": {"on_each_member's_sign": {"agree": 1, "disagree": 1}, "on_each_pair's_order": {"agree": 1, "disagree": 0}}, "HSE06-D3(BJ) against r²SCAN+rVV10": {"on_each_member's_sign": {"agree": 2, "disagree": 0}, "on_each_pair's_order": {"agree": 1, "disagree": 0}, "mean_difference": 0.0, "mean_absolute_difference_as_percent_of_the_mean_size": 1.0, "mean_absolute_difference_in_changes_between_members_as_percent_of_their_mean_size": 3.5}, "rev-vdW-DF2 against r²SCAN+rVV10": {"on_each_member's_sign": {"agree": 2, "disagree": 0}, "on_each_pair's_order": {"agree": 1, "disagree": 0}, "mean_difference": 0.22, "mean_absolute_difference_as_percent_of_the_mean_size": 22.8, "mean_absolute_difference_in_changes_between_members_as_percent_of_their_mean_size": 0.0}, "ωB97M-V against r²SCAN+rVV10": {"on_each_member's_sign": {"agree": 2, "disagree": 0}, "on_each_pair's_order": {"agree": 1, "disagree": 0}, "mean_difference": 0.055, "mean_absolute_difference_as_percent_of_the_mean_size": 5.7, "mean_absolute_difference_in_changes_between_members_as_percent_of_their_mean_size": 15.8}, "RPBE against r²SCAN+rVV10": {"on_each_member's_sign": {"agree": 1, "disagree": 1}, "on_each_pair's_order": {"agree": 1, "disagree": 0}, "mean_difference": 1.24, "mean_absolute_difference_as_percent_of_the_mean_size": 128.0, "mean_absolute_difference_in_changes_between_members_as_percent_of_their_mean_size": 75.4}}}, {"quantity": "the energy for the atom to leave with its ligands, in eV", "methods_and_checks": ["A model of a step in thermal atomic layer etching. Materials and reagents are varied systematically, so this pair needn't be a known or workable etch. Each value is the energy of its equation's right side less the left, so a large positive one is a very unfavourable step. What isn't in square brackets is a gas. Each gas is the one written molecule, though some would condense or form dimers, as those of Al and Ga do strongly. Plane-wave PAW DFT, with no zero-point terms. Learned potentials proposed the structures, r²SCAN+rVV10 converged them, and any other method is a single point on those. RPBE has no dispersion term, so can put a state that dispersion binds, as it does a large adsorbed molecule, far too high. This sort of step hasn't been checked against measurements on surfaces. With two or more ligands on the atom, one search alone can miss a far lower form. "], "members": [{"member": "1", "note": "[Zr with 1 PMe₃] → [vacancy] + ZrF₄(PMe₃).", "r²SCAN+rVV10": 3.08, "HSE06-D3(BJ)": 2.76, "rev-vdW-DF2": 2.27, "RPBE": 0.24, "ωB97M-V": 3.03}, {"member": "2", "note": "[Zr with 2 PMe₃] → [vacancy] + ZrF₄(PMe₃)₂. By a learned potential, the surface with 2 PMe₃ on its Zr atom is metastable by about 0.6 eV.", "r²SCAN+rVV10": 3.01, "HSE06-D3(BJ)": 2.71, "rev-vdW-DF2": 2.11, "RPBE": -0.67, "ωB97M-V": 2.99}], "agreement": {"margin": 0.03, "all methods but RPBE": {"on_each_member's_sign": {"agree": 2, "disagree": 0}, "on_each_pair's_order": {"agree": 1, "disagree": 0}}, "all methods": {"on_each_member's_sign": {"agree": 1, "disagree": 1}, "on_each_pair's_order": {"agree": 1, "disagree": 0}}, "HSE06-D3(BJ) against r²SCAN+rVV10": {"on_each_member's_sign": {"agree": 2, "disagree": 0}, "on_each_pair's_order": {"agree": 1, "disagree": 0}, "mean_difference": -0.31, "mean_absolute_difference_as_percent_of_the_mean_size": 10.2, "mean_absolute_difference_in_changes_between_members_as_percent_of_their_mean_size": 28.6}, "rev-vdW-DF2 against r²SCAN+rVV10": {"on_each_member's_sign": {"agree": 2, "disagree": 0}, "on_each_pair's_order": {"agree": 1, "disagree": 0}, "mean_difference": -0.855, "mean_absolute_difference_as_percent_of_the_mean_size": 28.1, "mean_absolute_difference_in_changes_between_members_as_percent_of_their_mean_size": 128.6}, "ωB97M-V against r²SCAN+rVV10": {"on_each_member's_sign": {"agree": 2, "disagree": 0}, "on_each_pair's_order": {"agree": 1, "disagree": 0}, "mean_difference": -0.035, "mean_absolute_difference_as_percent_of_the_mean_size": 1.1, "mean_absolute_difference_in_changes_between_members_as_percent_of_their_mean_size": 42.9}, "RPBE against r²SCAN+rVV10": {"on_each_member's_sign": {"agree": 1, "disagree": 1}, "on_each_pair's_order": {"agree": 1, "disagree": 0}, "mean_difference": -3.26, "mean_absolute_difference_as_percent_of_the_mean_size": 107.1, "mean_absolute_difference_in_changes_between_members_as_percent_of_their_mean_size": 1200.0}}}, {"quantity": "the energy of the whole removal from this site, in eV", "methods_and_checks": ["A model of a step in thermal atomic layer etching. Materials and reagents are varied systematically, so this pair needn't be a known or workable etch. Each value is the energy of its equation's right side less the left, so a large positive one is a very unfavourable step. What isn't in square brackets is a gas. Each gas is the one written molecule, though some would condense or form dimers, as those of Al and Ga do strongly. Plane-wave PAW DFT, with no zero-point terms. Learned potentials proposed the structures, r²SCAN+rVV10 converged them, and any other method is a single point on those. RPBE has no dispersion term, so can put a state that dispersion binds, as it does a large adsorbed molecule, far too high. This sort of step hasn't been checked against measurements on surfaces. With two or more ligands on the atom, one search alone can miss a far lower form. "], "members": [{"member": "1", "note": "[surface] + PMe₃ → [vacancy] + ZrF₄(PMe₃).", "r²SCAN+rVV10": 1.83, "HSE06-D3(BJ)": 1.51, "rev-vdW-DF2": 1.23, "RPBE": 0.01, "ωB97M-V": 1.88}, {"member": "2", "note": "[surface] + 2 PMe₃ → [vacancy] + ZrF₄(PMe₃)₂.", "r²SCAN+rVV10": 1.08, "HSE06-D3(BJ)": 0.79, "rev-vdW-DF2": 0.61, "RPBE": -0.13, "ωB97M-V": 1.17}], "agreement": {"margin": 0.03, "all methods but RPBE": {"on_each_member's_sign": {"agree": 2, "disagree": 0}, "on_each_pair's_order": {"agree": 1, "disagree": 0}}, "all methods": {"on_each_member's_sign": {"agree": 0, "disagree": 1, "too_close_to_tell": 1}, "on_each_pair's_order": {"agree": 1, "disagree": 0}}, "HSE06-D3(BJ) against r²SCAN+rVV10": {"on_each_member's_sign": {"agree": 2, "disagree": 0}, "on_each_pair's_order": {"agree": 1, "disagree": 0}, "mean_difference": -0.305, "mean_absolute_difference_as_percent_of_the_mean_size": 21.0, "mean_absolute_difference_in_changes_between_members_as_percent_of_their_mean_size": 4.0}, "rev-vdW-DF2 against r²SCAN+rVV10": {"on_each_member's_sign": {"agree": 2, "disagree": 0}, "on_each_pair's_order": {"agree": 1, "disagree": 0}, "mean_difference": -0.535, "mean_absolute_difference_as_percent_of_the_mean_size": 36.8, "mean_absolute_difference_in_changes_between_members_as_percent_of_their_mean_size": 17.3}, "ωB97M-V against r²SCAN+rVV10": {"on_each_member's_sign": {"agree": 2, "disagree": 0}, "on_each_pair's_order": {"agree": 1, "disagree": 0}, "mean_difference": 0.07, "mean_absolute_difference_as_percent_of_the_mean_size": 4.8, "mean_absolute_difference_in_changes_between_members_as_percent_of_their_mean_size": 5.3}, "RPBE against r²SCAN+rVV10": {"on_each_member's_sign": {"agree": 0, "disagree": 1, "too_close_to_tell": 1}, "on_each_pair's_order": {"agree": 1, "disagree": 0}, "mean_difference": -1.52, "mean_absolute_difference_as_percent_of_the_mean_size": 104.1, "mean_absolute_difference_in_changes_between_members_as_percent_of_their_mean_size": 81.3}}}, {"quantity": "the energy of the whole removal from the bulk crystal, in eV", "methods_and_checks": ["A model of a step in thermal atomic layer etching. Materials and reagents are varied systematically, so this pair needn't be a known or workable etch. Each value is the energy of its equation's right side less the left, so a large positive one is a very unfavourable step. What isn't in square brackets is a gas. Each gas is the one written molecule, though some would condense or form dimers, as those of Al and Ga do strongly. Plane-wave PAW DFT, with no zero-point terms. Learned potentials proposed the structures, r²SCAN+rVV10 converged them, and any other method is a single point on those. RPBE has no dispersion term, so can put a state that dispersion binds, as it does a large adsorbed molecule, far too high. This sort of step hasn't been checked against measurements on surfaces. With two or more ligands on the atom, one search alone can miss a far lower form. "], "members": [{"member": "1", "note": "[Zr's share of the crystal] + PMe₃ → ZrF₄(PMe₃).", "r²SCAN+rVV10": 1.67, "HSE06-D3(BJ)": 1.38, "rev-vdW-DF2": 1.1, "RPBE": -0.14, "ωB97M-V": 1.76}, {"member": "2", "note": "[Zr's share of the crystal] + 2 PMe₃ → ZrF₄(PMe₃)₂.", "r²SCAN+rVV10": 0.93, "HSE06-D3(BJ)": 0.66, "rev-vdW-DF2": 0.48, "RPBE": -0.28, "ωB97M-V": 1.05}], "agreement": {"margin": 0.03, "all methods but RPBE": {"on_each_member's_sign": {"agree": 2, "disagree": 0}, "on_each_pair's_order": {"agree": 1, "disagree": 0}}, "all methods": {"on_each_member's_sign": {"agree": 0, "disagree": 2}, "on_each_pair's_order": {"agree": 1, "disagree": 0}}, "HSE06-D3(BJ) against r²SCAN+rVV10": {"on_each_member's_sign": {"agree": 2, "disagree": 0}, "on_each_pair's_order": {"agree": 1, "disagree": 0}, "mean_difference": -0.28, "mean_absolute_difference_as_percent_of_the_mean_size": 21.5, "mean_absolute_difference_in_changes_between_members_as_percent_of_their_mean_size": 2.7}, "rev-vdW-DF2 against r²SCAN+rVV10": {"on_each_member's_sign": {"agree": 2, "disagree": 0}, "on_each_pair's_order": {"agree": 1, "disagree": 0}, "mean_difference": -0.51, "mean_absolute_difference_as_percent_of_the_mean_size": 39.2, "mean_absolute_difference_in_changes_between_members_as_percent_of_their_mean_size": 16.2}, "ωB97M-V against r²SCAN+rVV10": {"on_each_member's_sign": {"agree": 2, "disagree": 0}, "on_each_pair's_order": {"agree": 1, "disagree": 0}, "mean_difference": 0.105, "mean_absolute_difference_as_percent_of_the_mean_size": 8.1, "mean_absolute_difference_in_changes_between_members_as_percent_of_their_mean_size": 4.1}, "RPBE against r²SCAN+rVV10": {"on_each_member's_sign": {"agree": 0, "disagree": 2}, "on_each_pair's_order": {"agree": 1, "disagree": 0}, "mean_difference": -1.51, "mean_absolute_difference_as_percent_of_the_mean_size": 116.2, "mean_absolute_difference_in_changes_between_members_as_percent_of_their_mean_size": 81.1}}}]}